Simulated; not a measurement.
{"material": "Fm-3m Cs₂PbCl₆(110) on F-43m ZnTe(110)", "family": "junctions of semiconductors and insulators", "design": {"substrate": "ZnTe", "film": "Cs2PbCl6", "fit": 1}, "method": "One abrupt interface between two stoichiometric slabs in vacuum, at 0 K, with the film strained to the substrate. Indices are on the axes of each space group's standard setting. Each crystal was relaxed beforehand in r²SCAN+rVV10 in VASP. The learned potential PET-MAD ranked its faces and endings, and with D3 chose the arrangement, and but for magnetic metals and some other magnets set the film's thinning and inner displacements and each slab's far face, which DFT holds as they are. r²SCAN+rVV10 in our DFT code (PAW, 480 eV, dipole correction) relaxed up to 6 Å on each side of the interface, and the same atoms of each slab alone, for up to three pairs of endings. The values are those of the pair with the highest work of separation less the cost of its two cuts, which is the potential's less what the bare slabs gain in DFT. Band edges are those of the unstrained bulk crystals in HSE06, plus any spin–orbit shift from r²SCAN in VASP, lined up by the atoms' potentials in each slab's middle, and followed to the interface along any field there.", "check_against_measurements": {"summary": "The valence offsets were compared with published measurements on 103 pairs, whatever face was measured, and the conduction offsets on 40, many of them derived from measured gaps. They were 0.91 and 0.93 eV off (root mean square). Half of the valence offsets were within 0.38 eV, but 19 missed by over 1 eV, and the worst by 3.9 eV. Sorted afterwards, those with a face that is said to be made neutral by a partly filled plane, or with a warning of a field, did no better than predicting no change, and those with a gap of over 6 eV were about 1.2 eV off. The work and the dipole are unchecked. About a fifth of the library was added after this comparison: most of its magnets, ordered alloys and semimetals, every crystal of over 24 atoms, and those with Pr, Nd or a noble gas.", "properties": {"valence offset": {"bar": "missed, with a mean error in a change of 0.92 eV, against a bar of 0.35 and 1.76 for predicting no change", "least_change_taken_as_resolved": "0.95 eV"}, "conduction offset": {"bar": "missed, with a mean error in a change of 0.70 eV, against a bar of 0.35 and 1.42 for predicting no change", "least_change_taken_as_resolved": "0.95 eV"}}}, "known_limit": "Our DFT code often warns that a k-mesh, which is shifted off Γ, lacks the crystal's symmetry. For 107 bulk crystals with that warning, the HSE06 gaps were within 0.1 eV of VASP's. Its effect on the slabs is untested.", "warnings": ["Nothing tests how far the two crystals would react in time, or whether this interface could be grown. Other faces, endings or oxygen contents can give very different values."], "caution": "Some of these results are doubtful; see the notes after them.", "substrate": {"formula": "ZnTe", "space_group": "F-43m", "lattice_lengths_A": [6.085, 6.085, 6.085], "face": "(110)", "cells_in_the_ending": 1, "outer_planes_before_relaxing": "ZnTe, ZnTe at 2.2 Å", "on_the_relaxed_bare_face": "each element's outermost atom lies at a depth of 0.0 Å for Te and 0.7 Å for Zn", "hse06_gap_eV": 2.03, "r2scan_rvv10_gap_without_spin_orbit_coupling_eV": 1.83, "spin_orbit_coupling_included": true, "bare_ionisation_energy_eV": 5.37, "bare_electron_affinity_eV": 3.34}, "film": {"formula": "Cs2PbCl6", "space_group": "Fm-3m", "lattice_lengths_A": [10.377, 10.377, 10.377], "face": "(110)", "cells_in_the_ending": 1, "outer_planes_before_relaxing": "Cl₂, Cs₂PbCl₂ at 1.8 Å (the cut goes through a plane of Cl₄, and leaves it partly filled, with Cl₂)", "on_the_relaxed_bare_face": "each element's outermost atom lies at a depth of 0.0 Å for Cl, 1.7 Å for Pb and 1.8 Å for Cs", "note": "The lattice lengths are the unstrained crystal's, and the bare levels the strained film's.", "hse06_gap_eV": 2.42, "r2scan_rvv10_gap_without_spin_orbit_coupling_eV": 1.59, "spin_orbit_coupling_included": true, "bare_ionisation_energy_eV": 8.27, "bare_electron_affinity_eV": 5.85}, "fit": "1 cell of Cs₂PbCl₆(110) on 3 of ZnTe(110), with [1-10] along [1-1-2], in 78.6 Å² and 99 atoms; the film is strained by +1.6% and +1.6% in the plane and −0.6% along its normal", "values": {"valence_offset_eV": -2.33, "conduction_offset_eV": -1.94, "work_of_separation_J_per_m2": 0.5, "shortest_distance_across_A": 2.23, "interface_dipole_eV": 0.57, "alignment": "staggered (type II), with the lower conduction edge in Cs₂PbCl₆ and the higher valence edge in ZnTe"}, "standard_errors": {"valence_offset_eV": 0.2, "conduction_offset_eV": 0.2, "interface_dipole_eV": 0.2}, "definitions": {"valence_offset_eV": "The film's valence edge less the substrate's.", "conduction_offset_eV": "The film's conduction edge less the substrate's.", "work_of_separation_J_per_m2": "The energy to part the interface into two relaxed slabs, with the film still strained.", "shortest_distance_across_A": "The shortest distance between an atom of the substrate and one of the film.", "interface_dipole_eV": "How far joining raises the film's levels against the substrate's, from where a common vacuum level puts them.", "standard_errors": "Rough allowances for tied endings, a field in a slab, charge in r²SCAN's bands or a semimetal's gap on the k-mesh. They aren't statistical, and leave out the method's own error."}, "search": ["the learned potential PET-MAD, with D3's dispersion, relaxed 32 placings, and has a work of separation of 0.52 J/m² for this one", "ZnTe ends, before relaxing and in one cell of its face, in ZnTe, ZnTe at 2.2 Å", "Cs₂PbCl₆ ends, before relaxing and in one cell of its face, in Cl₂, Cs₂PbCl₂ at 1.8 Å (the cut goes through a plane of Cl₄, and leaves it partly filled, with Cl₂)"], "other_endings": [], "bonding": "shortest distance across 2.23 Å (Cl–Zn, the film's atom first); contacts within 1.17 times their covalent radii and 0.7 Å of both atoms' shortest: Cl–Zn 2.5 per nm² at 2.23–2.28 Å, Cl–Te 1.3 per nm² at 2.40 Å, Cs–Te 2.5 per nm² at 3.91–4.44 Å", "structure": {"cell_A": [[4.303, 6.085, 0.0], [-8.606, 6.085, 0.0], [0.0, 0.0, 51.2]], "symbols": "Zn Te Zn Te Zn Te Zn Te Zn Te Zn Te Zn Te Zn Te Zn Te Zn Te Zn Te Zn Te Zn Te Zn Te Zn Te Zn Te Zn Te Zn Te Zn Te Zn Te Zn Te Zn Te Zn Te Zn Te Zn Te Zn Te Zn Te Cl Cl Cs Cs Pb Cl Cl Cl Cl Cl Cl Cs Cs Pb Cl Cl Cl Cl Cl Cl Cs Cs Pb Cl Cl Cl Cl Cl Cl Cs Cs Pb Cl Cl Cl Cl Cl Cl Cs Cs Pb Cl Cl Cl Cl", "substrate_atoms": 54, "positions_from_the_learned_potential_A": [[-4.31, 5.62, 7.51], [-2.15, 10.49, 6.79], [-2.15, 9.14, 9.05], [-4.31, 7.61, 9.15], [-4.3, 12.16, 11.3], [-2.15, 10.63, 11.25], [-2.15, 9.13, 13.42], [-4.3, 7.61, 13.42], [-4.3, 6.09, 15.57], [-2.15, 10.65, 15.57], [-2.15, 9.13, 17.72], [-4.3, 7.61, 17.72], [-4.3, 6.08, 19.87], [-2.13, 10.62, 19.91], [-2.14, 9.18, 22.18], [-4.3, 7.64, 22.0], [-4.4, 5.66, 23.68], [-2.2, 10.52, 24.43], [-4.31, 11.7, 7.51], [2.15, 4.4, 6.79], [2.15, 3.06, 9.05], [-0.0, 1.53, 9.15], [0.0, 6.07, 11.3], [2.15, 4.55, 11.25], [-6.45, 9.13, 13.42], [-0.0, 1.52, 13.42], [0.0, 0.0, 15.57], [2.15, 4.56, 15.57], [2.15, 3.04, 17.72], [-0.0, 1.52, 17.72], [-8.56, 6.09, 19.88], [2.15, 4.63, 19.78], [-6.47, 9.1, 21.81], [-0.0, 1.54, 22.0], [-8.47, 6.1, 24.14], [2.08, 4.71, 23.83], [-0.01, 5.62, 7.51], [-2.15, 4.4, 6.79], [-2.15, 3.06, 9.05], [-0.0, 7.61, 9.15], [-4.3, 6.07, 11.3], [-2.15, 4.55, 11.25], [-2.15, 3.04, 13.42], [0.0, 7.61, 13.42], [-0.0, 6.09, 15.57], [-2.15, 4.56, 15.57], [-2.15, 3.04, 17.72], [-0.0, 7.61, 17.72], [-0.04, 6.11, 19.9], [-2.16, 4.54, 19.9], [-2.15, 3.1, 22.13], [0.03, 7.57, 22.09], [-0.3, 6.14, 24.31], [-2.24, 4.45, 24.35], [1.16, 3.47, 44.41], [3.31, 6.52, 44.41], [-6.5, 6.61, 42.6], [-1.93, 3.38, 42.59], [2.24, 5.0, 42.72], [0.16, 6.47, 42.65], [-4.29, 9.61, 42.65], [3.27, 6.44, 40.87], [1.21, 3.54, 40.87], [-0.94, 9.63, 40.86], [-3.19, 6.46, 40.86], [0.08, 6.53, 39.04], [-4.21, 9.55, 39.04], [-4.22, 5.0, 39.04], [-6.3, 6.46, 39.04], [-2.14, 3.54, 39.04], [-3.16, 6.47, 37.24], [-0.97, 9.62, 37.24], [1.19, 3.53, 37.18], [3.29, 6.47, 37.18], [-6.38, 6.53, 35.39], [-2.06, 3.47, 35.39], [2.24, 5.0, 35.39], [0.16, 6.46, 35.39], [-4.29, 9.63, 35.39], [3.29, 6.47, 33.6], [1.18, 3.53, 33.6], [-0.96, 9.61, 33.54], [-3.17, 6.47, 33.54], [0.09, 6.48, 31.79], [-4.27, 9.61, 31.71], [-4.2, 4.99, 31.77], [-6.28, 6.48, 31.76], [-2.14, 3.51, 31.75], [-3.16, 6.42, 29.9], [-0.95, 9.59, 29.94], [0.92, 3.6, 29.54], [3.06, 6.62, 29.76], [-6.46, 6.6, 28.34], [-2.22, 3.4, 28.15], [2.3, 5.06, 27.81], [-0.05, 7.25, 26.2], [-4.15, 9.7, 28.16], [-0.37, 1.15, 26.01], [-6.03, 8.95, 25.3]], "relaxed_positions_A": [[-4.31, 5.62, 7.51], [-2.15, 10.49, 6.79], [-2.15, 9.14, 9.05], [-4.31, 7.61, 9.15], [-4.3, 12.16, 11.3], [-2.15, 10.63, 11.25], [-2.15, 9.13, 13.42], [-4.3, 7.61, 13.42], [-4.3, 6.09, 15.57], [-2.15, 10.65, 15.57], [-2.15, 9.13, 17.72], [-4.3, 7.61, 17.72], [-4.3, 6.08, 19.87], [-2.14, 10.62, 19.92], [-2.13, 9.19, 22.19], [-4.3, 7.64, 22.0], [-4.41, 5.68, 23.69], [-2.2, 10.51, 24.46], [-4.31, 11.7, 7.51], [2.15, 4.4, 6.79], [2.15, 3.06, 9.05], [-0.0, 1.53, 9.15], [0.0, 6.07, 11.3], [2.15, 4.55, 11.25], [-6.45, 9.13, 13.42], [0.0, 1.52, 13.42], [0.0, 0.0, 15.57], [2.15, 4.56, 15.57], [2.15, 3.04, 17.72], [0.0, 1.52, 17.72], [-8.57, 6.09, 19.87], [2.14, 4.63, 19.78], [-6.47, 9.09, 21.8], [-0.01, 1.54, 22.01], [-8.46, 6.09, 24.14], [2.09, 4.72, 23.83], [-0.01, 5.62, 7.51], [-2.15, 4.4, 6.79], [-2.15, 3.06, 9.05], [-0.0, 7.61, 9.15], [-4.3, 6.07, 11.3], [-2.15, 4.55, 11.25], [-2.15, 3.04, 13.42], [0.0, 7.61, 13.42], [0.0, 6.09, 15.57], [-2.15, 4.56, 15.57], [-2.15, 3.04, 17.72], [0.0, 7.61, 17.72], [-0.05, 6.12, 19.9], [-2.16, 4.54, 19.9], [-2.15, 3.11, 22.13], [0.02, 7.58, 22.11], [-0.3, 6.13, 24.32], [-2.25, 4.44, 24.36], [1.15, 3.47, 44.38], [3.3, 6.51, 44.38], [-6.51, 6.6, 42.56], [-1.94, 3.37, 42.55], [2.23, 4.99, 42.69], [0.15, 6.46, 42.61], [-4.3, 9.6, 42.62], [3.26, 6.44, 40.83], [1.2, 3.54, 40.83], [-0.95, 9.62, 40.83], [-3.2, 6.45, 40.83], [0.07, 6.53, 39.0], [-4.22, 9.55, 39.0], [-4.23, 4.99, 39.0], [-6.31, 6.46, 39.0], [-2.15, 3.54, 39.0], [-3.17, 6.46, 37.21], [-0.98, 9.61, 37.21], [1.18, 3.52, 37.15], [3.28, 6.47, 37.15], [-6.39, 6.53, 35.36], [-2.07, 3.46, 35.36], [2.23, 4.99, 35.36], [0.15, 6.46, 35.36], [-4.3, 9.62, 35.36], [3.28, 6.46, 33.56], [1.17, 3.52, 33.56], [-0.97, 9.61, 33.5], [-3.18, 6.47, 33.5], [0.09, 6.47, 31.73], [-4.3, 9.62, 31.64], [-4.21, 4.98, 31.73], [-6.28, 6.47, 31.75], [-2.15, 3.51, 31.74], [-3.17, 6.44, 29.9], [-0.96, 9.6, 29.93], [0.95, 3.62, 29.57], [3.08, 6.62, 29.77], [-6.46, 6.62, 28.31], [-2.19, 3.39, 28.13], [2.32, 5.07, 27.77], [-0.03, 7.18, 26.27], [-4.14, 9.69, 28.17], [-0.37, 1.13, 26.05], [-6.05, 8.97, 25.31]], "largest_force_eV_per_A": 0.051}, "notes_on_the_results": {"warnings": ["Cs₂PbCl₆'s bare levels, and so the dipole, are those of its partly filled plane, and may be far from a real surface's. So may the line-up, where the crystals hardly bond.", "In r²SCAN's narrower gaps the two crystals' bands overlap, so charge that passes between them may make the offsets too small.", "The joined cell has rearranged, moving an atom of Cl in Cs₂PbCl₆ by 1.9 Å, and another search could end elsewhere.", "The crystals have begun to react or mix, and the values include that. These atoms have lost at least half of their shortest bonds to their own crystal, and are bonded to the other: 1 Cl of Cs₂PbCl₆ (from Pb to Zn)."]}, "run_times": ["structure search with the learned potential PET-MAD and D3 (99 atoms): 228 s on 16 vCPUs (AMD EPYC).", "r²SCAN+rVV10 potentials and edges of a bulk crystal in our DFT code, 2 runs (2 to 9 atoms): 4 to 6 s each on 16 vCPUs (AMD EPYC).", "HSE06 band edges of a bulk crystal in our DFT code, 2 runs (2 to 9 atoms): 17 to 26 s each on 16 vCPUs (Intel Xeon).", "r²SCAN+rVV10 relaxation of a slab in our DFT code, 3 runs (45 to 99 atoms): 29 to 106 s each on 16 vCPUs (AMD EPYC).", "r²SCAN+rVV10 single point of a slab in our DFT code, 3 runs (45 to 99 atoms): 23 to 145 s each on 16 vCPUs (AMD EPYC)."]}